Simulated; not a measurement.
{"formula": "NbWMn4", "space_group": "P-3m1", "property": "magnetic ground state among collinear orders", "method": {"name": "r²SCAN", "program": "dft", "known_error": "On metals of V to Ni other than oxides and halides in our tests, it told rightly whether a magnet has a net moment or is an antiferromagnet in 82 of 96, made strong magnets' net moments 14% too large on average, and gave moments to 13 of 22 that have no magnetic order. Its competing phases and elements may have used any of our builds. Put on one zero, their energies agreed within 0.13 meV per atom in nine of ten, but about one magnetic run in fifty ended in another state."}, "notes": ["The moments are spins alone, and a site's is that within a sphere whose radius is about 0.4 of its atom's shortest bond.", "A label such as Mn1 counts that element's sites, in the structure's order.", "The values with spin–orbit coupling rest on a further run, with no atom moved and the spins started along c. All the others leave it out.", "Plain r²SCAN's moments in the antiferromagnetic metals that we tested were about right where the measured ones are large, but 1 to 2 μB too high where those are about 2 μB or less. Plain r²SCAN also gives moments, small or large, to many metals that have no magnetic order."], "caution": "Some of these results are doubtful; see the notes after them.", "structure": {"cell": {"a": 4.949, "c": 7.916}, "sites": [["Nb", "2d", "1/3", "2/3", 0.0758], ["W", "2d", "1/3", "2/3", 0.4359], ["Mn", "1a", 0, 0, 0], ["Mn", "1b", 0, 0, 0.5], ["Mn", "6i", 0.1726, 0.8274, 0.7461]], "relaxed_in": "r²SCAN", "starting_structure": "a guess, made by putting other elements into another crystal's structure, and relaxing or resizing it with learned potentials"}, "values": {"magnetic_order": "antiferromagnetic", "kind_of_order_is_decided_in_this_method": true, "net_moment_μB_per_formula_unit": 0.0, "site_moments_μB": {"W": [0.07, -0.07], "Mn1": [2.86, -2.86], "Mn2": [2.55, -2.55], "Mn3": [2.84, -2.84]}, "with_spin_orbit": {"sizes_of_spin_moments_μB": {"Mn": {"from": 2.55, "to": 2.86}}}, "without_it_on_the_same_k_points": {"sizes_of_spin_moments_μB": {"Mn": {"from": 2.55, "to": 2.86}}}, "list_of_orders": [{"order": "the ground state's order (spins opposed in 2/3 of the Mn3–Mn3 pairs at 2.39 Å, all of the Mn2–Mn3 pairs at 2.45 Å and all of the Mn1–Mn3 pairs at 2.50 Å)", "energy_meV_per_magnetic_atom": -154}, {"order": "spins opposed in 2/3 of the Mn3–Mn3 pairs at 2.39 Å, 2/3 of the Mn2–Mn3 pairs at 2.45 Å and 2/3 of the Mn1–Mn3 pairs at 2.50 Å", "energy_meV_per_magnetic_atom": -91}, {"order": "spins opposed in none of the Mn3–Mn3 pairs at 2.39 Å, all of the Mn2–Mn3 pairs at 2.45 Å and all of the Mn1–Mn3 pairs at 2.50 Å", "energy_meV_per_magnetic_atom": -75}, {"order": "spins opposed in none of the Mn3–Mn3 pairs at 2.39 Å, all of the Mn2–Mn3 pairs at 2.45 Å and none of the Mn1–Mn3 pairs at 2.50 Å", "energy_meV_per_magnetic_atom": 0}]}, "ground_state": {"method": "r²SCAN", "program": "dft", "energy_above_hull_meV_per_atom": 58}, "notes_on_the_results": {"notes": ["By their coarse meshes of k-points, the list's energies can be several meV off.", "Spins are opposed in 2/3 of the Mn3–Mn3 pairs at 2.39 Å and in all of the Mn2–Mn3 pairs at 2.45 Å.", "This is the lowest state found from 44 collinear starts. The list's distances and energies, per Mn, are from rougher runs with fewer k-points, on one structure close to the final one. With the two compared states relaxed and with the full k-points, this state lies 122 meV per Mn below the state that parallel spins led to. Some spins of a parallel start turned over by themselves, so there is no relaxed parallel state to compare with. The list leaves out further states, from −66 up.", "By our own fit to the orders' energies, the couplings compete. So a non-collinear order, which this search leaves out, may be lower.", "In its magnetic order, a distortion strains the crystal by up to 0.9% and shifts atoms by up to 0.07 Å, which is averaged out in the structure that is given."]}}